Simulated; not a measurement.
{"material": "amorphous Si₁₈Ga₁₂Te₇₀", "family": "chalcogenide glasses", "design": {"Ge": 0, "As": 0, "Sb": 0, "Si": 18, "Ga": 12, "chalcogens": {"Te": 100}}, "nominal_atomic_percent": {"Si": 18, "Ga": 12, "Te": 70.0}, "method": "One small cell of this glass, which a learned potential quenched from the melt. r²SCAN-D3 in the DFT code relaxed the atoms without spin, in a cell whose volume the potential had set, and HSE06 was run on the result. A gap lies between a cell's highest filled and lowest empty levels at Γ. The gap without tail states leaves about four orbitals per hundred atoms out of each band. The formation energy is from the elements' crystals, with no correction. The quench is many orders of magnitude faster than any real melt's, and the glass has no hydrogen or pores, so a deposited film may be denser or lighter. This composition may crystallise or unmix when it is really melted. In tests r²SCAN-D3 lowered the potential's resting cells by 20 to 75 meV/atom, so the potential's structures are approximate.", "check_against_measurements": "None of these values has been checked against measurements.", "atoms_in_the_cell": {"Ga": 10, "Si": 14, "Te": 56}, "shows_crystalline_order": false, "formation_energy_ev_per_atom": -0.077, "r2scan_gap_ev": 0.526, "r2scan_gap_without_tail_states_ev": 1.267, "hse06_gap_ev": 0.782, "hse06_gap_without_tail_states_ev": 1.629, "relaxation": {"converged": true, "steps": 27, "energy_change_ev": -2.599, "largest_force_left_ev_per_angstrom": 0.044}, "structure_from_the_learned_potential": {"cubic_cell_side_angstrom": 14.232, "positions_angstrom": {"Ga": [[9.769, 5.939, 6.977], [12.345, 5.329, 4.17], [7.293, 7.022, 9.85], [0.329, 12.677, 6.711], [6.223, 7.27, 6.383], [3.96, 0.283, 6.669], [5.317, 1.831, 3.466], [3.757, 12.197, 8.979], [4.905, 4.048, 11.992], [2.144, 9.96, 4.263]], "Si": [[12.087, 11.425, 9.085], [5.464, 1.364, 9.992], [8.914, 9.959, 7.662], [4.965, 7.66, 13.22], [0.702, 4.586, 6.127], [11.892, 0.948, 13.676], [3.917, 6.832, 5.721], [10.997, 13.251, 8.075], [6.893, 13.096, 2.103], [5.18, 5.435, 2.024], [3.175, 10.766, 12.345], [11.39, 13.762, 11.827], [10.156, 12.046, 0.612], [10.991, 7.323, 10.503]], "Te": [[11.649, 6.215, 1.79], [5.664, 13.142, 10.576], [3.274, 6.559, 3.259], [5.564, 10.083, 12.826], [11.769, 10.12, 0.407], [3.745, 4.176, 0.26], [11.448, 5.463, 8.916], [0.308, 8.538, 2.942], [14.014, 3.001, 7.79], [4.433, 12.465, 2.087], [7.055, 2.711, 11.401], [10.515, 2.988, 13.037], [7.321, 5.266, 7.814], [2.571, 8.771, 6.581], [13.642, 6.76, 5.982], [6.517, 4.155, 3.689], [1.593, 9.876, 14.089], [4.819, 12.074, 6.608], [10.712, 0.889, 9.802], [3.293, 2.461, 10.658], [1.896, 14.09, 8.415], [0.694, 6.825, 10.293], [3.126, 4.765, 6.935], [4.564, 1.379, 0.9], [13.742, 10.346, 7.58], [9.261, 12.565, 12.54], [3.018, 1.496, 4.605], [5.964, 1.703, 7.57], [0.112, 4.188, 10.909], [2.615, 10.074, 10.008], [4.514, 9.9, 3.079], [12.403, 14.135, 6.205], [8.802, 12.413, 7.087], [8.964, 6.736, 11.842], [2.629, 7.144, 14.042], [12.993, 7.928, 11.919], [7.696, 7.924, 4.335], [0.137, 3.683, 3.847], [0.756, 12.844, 0.124], [10.144, 3.944, 1.371], [6.708, 6.917, 0.676], [13.263, 12.201, 11.193], [12.432, 10.31, 3.063], [1.324, 12.429, 4.32], [11.141, 14.139, 1.636], [10.235, 9.779, 9.839], [10.246, 4.158, 5.15], [0.083, 1.604, 14.008], [8.324, 11.039, 2.05], [7.08, 0.32, 0.048], [10.011, 8.429, 5.869], [4.849, 6.499, 10.919], [14.113, 4.44, 13.67], [2.846, 13.25, 12.581], [7.261, 0.217, 4.168], [6.562, 9.196, 8.328]]}}, "structure_relaxed_by_dft": {"cubic_cell_side_angstrom": 14.232, "positions_angstrom": {"Ga": [[9.856, 6.2, 6.782], [12.508, 5.116, 3.923], [7.283, 6.851, 9.843], [0.113, 12.592, 6.777], [6.138, 7.334, 6.415], [3.904, 0.157, 6.583], [5.5, 1.965, 3.52], [3.594, 12.091, 8.779], [4.885, 3.991, 11.893], [2.414, 9.946, 4.44]], "Si": [[12.044, 11.427, 9.168], [5.286, 1.465, 9.963], [8.731, 10.023, 7.798], [5.029, 7.707, 13.26], [0.666, 4.536, 6.077], [11.975, 0.688, 13.693], [3.922, 6.649, 5.776], [10.874, 13.201, 8.128], [6.912, 13.223, 2.172], [5.227, 5.498, 1.976], [3.293, 10.841, 12.323], [11.291, 13.636, 11.844], [10.195, 11.813, 0.648], [11.039, 7.553, 10.352]], "Te": [[11.973, 5.837, 1.309], [5.436, 13.164, 10.474], [3.326, 6.609, 3.274], [5.621, 10.096, 13.011], [11.466, 9.687, 0.541], [3.807, 4.216, 0.192], [11.885, 6.179, 8.442], [0.371, 8.468, 3.049], [13.703, 3.317, 7.817], [4.505, 12.545, 2.717], [7.046, 2.71, 11.299], [10.585, 2.747, 13.164], [7.492, 5.371, 7.649], [2.528, 8.58, 6.627], [13.71, 6.953, 5.45], [6.643, 4.323, 3.6], [1.477, 10.217, 13.987], [4.664, 11.884, 6.427], [10.637, 0.838, 9.865], [3.109, 2.52, 10.699], [1.801, 14.03, 8.317], [0.632, 6.564, 10.504], [3.003, 4.678, 7.02], [4.691, 1.474, 0.983], [13.518, 10.221, 7.625], [9.19, 12.476, 12.661], [3.156, 1.36, 4.415], [5.848, 1.647, 7.566], [13.915, 4.172, 11.489], [2.616, 10.015, 10.07], [4.441, 9.708, 2.767], [12.195, 13.993, 6.179], [8.473, 12.487, 7.446], [9.106, 6.641, 11.677], [2.735, 7.132, 14.025], [13.022, 8.071, 11.874], [7.136, 8.855, 4.551], [0.252, 3.439, 3.797], [1.28, 12.946, 0.513], [10.047, 3.74, 1.4], [6.822, 6.866, 0.597], [13.22, 12.151, 11.247], [13.174, 10.801, 2.794], [1.137, 12.227, 4.367], [11.354, 13.845, 1.665], [10.079, 9.953, 9.981], [10.194, 4.491, 4.865], [0.222, 1.013, 13.43], [8.292, 11.121, 2.102], [7.057, 0.3, 14.213], [9.718, 8.726, 5.822], [4.87, 6.502, 10.949], [14.103, 4.421, 0.188], [3.422, 13.326, 12.564], [7.554, 0.458, 4.091], [6.478, 9.117, 8.592]]}}, "run_times": ["a learned potential's quench at 0.5 K/ps in LAMMPS, 4 melts to a run, 4 runs (400 atoms): 4,754 to 4,927 s each on 4 vCPUs (AMD EPYC).", "a learned potential's quench of 6 small cells in LAMMPS (80 atoms): 199 s on 4 vCPUs (AMD EPYC).", "r²SCAN-D3 relaxation, 6 runs (80 to 83 atoms): 362 to 751 s each on 16 vCPUs (AMD EPYC, Intel Xeon).", "r²SCAN-D3 single point, 6 runs (80 to 83 atoms): 11 to 20 s each on 16 vCPUs (AMD EPYC, Intel Xeon).", "HSE06 single point, 6 runs (80 to 83 atoms): 28 to 149 s each on 16 vCPUs (AMD EPYC, Intel Xeon)."]}